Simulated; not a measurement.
{"material": "F-43m InP(110) on Pnma PbCl₂(100)", "family": "junctions of semiconductors and insulators", "design": {"substrate": "PbCl2", "film": "InP", "fit": 1}, "method": "One abrupt interface between two stoichiometric slabs in vacuum, at 0 K, with the film strained to the substrate. Indices are on the axes of each space group's standard setting. Each crystal was relaxed beforehand in r²SCAN+rVV10 in VASP. The learned potential PET-MAD ranked its faces and endings, and with D3 chose the arrangement, and but for magnetic metals and some other magnets set the film's thinning and inner displacements and each slab's far face, which DFT holds as they are. r²SCAN+rVV10 in our DFT code (PAW, 480 eV, dipole correction) relaxed up to 6 Å on each side of the interface, and the same atoms of each slab alone, for up to three pairs of endings. The values are those of the pair with the highest work of separation less the cost of its two cuts, which is the potential's less what the bare slabs gain in DFT. Band edges are those of the unstrained bulk crystals in HSE06, plus any spin–orbit shift, lined up by the atoms' potentials in each slab's middle, and followed to the interface along any field there. The spin–orbit shifts of PbCl₂ are HSE06's own, on that build. They're how far the whole zone's edges move, against the mean potential, when the coupling is turned on. The spin–orbit shifts of InP are from r²SCAN in VASP.", "check_against_measurements": {"summary": "The valence offsets were compared with published measurements on 103 pairs, whatever face was measured, and the conduction offsets on 40, many of them derived from measured gaps. They were 0.91 and 0.93 eV off (root mean square). Half of the valence offsets were within 0.38 eV, but 19 missed by over 1 eV, and the worst by 3.9 eV. Sorted afterwards, those with a face that is said to be made neutral by a partly filled plane, or with a warning of a field, did no better than predicting no change, and those with a gap of over 6 eV were about 1.2 eV off. The work and the dipole are unchecked. About a fifth of the library was added after this comparison: most of its magnets, ordered alloys and semimetals, every crystal of over 24 atoms, and those with Pr, Nd or a noble gas.", "properties": {"valence offset": {"bar": "missed, with a mean error in a change of 0.92 eV, against a bar of 0.35 and 1.76 for predicting no change", "least_change_taken_as_resolved": "0.95 eV"}, "conduction offset": {"bar": "missed, with a mean error in a change of 0.70 eV, against a bar of 0.35 and 1.42 for predicting no change", "least_change_taken_as_resolved": "0.95 eV"}}}, "known_limit": "Our DFT code often warns that a k-mesh, which is shifted off Γ, lacks the crystal's symmetry. For 107 bulk crystals with that warning, the HSE06 gaps were within 0.1 eV of VASP's. Its effect on the slabs is untested.", "warnings": ["Nothing tests how far the two crystals would react in time, or whether this interface could be grown. Other faces, endings or oxygen contents can give very different values."], "caution": "Some of these results are doubtful; see the notes after them.", "substrate": {"formula": "PbCl2", "space_group": "Pnma", "lattice_lengths_A": [7.567, 4.524, 9.055], "face": "(100)", "cells_in_the_ending": 1, "outer_planes_before_relaxing": "Cl, Cl at 1.2 Å, Pb₂ at 2.1 Å, Cl at 2.9 Å", "on_the_relaxed_bare_face": "each element's outermost atom lies at a depth of 0.0 Å for Cl and 1.6 Å for Pb", "hse06_gap_eV": 4.14, "r2scan_rvv10_gap_without_spin_orbit_coupling_eV": 4.26, "spin_orbit_coupling_included": true, "bare_ionisation_energy_eV": 8.32, "bare_electron_affinity_eV": 4.18}, "film": {"formula": "InP", "space_group": "F-43m", "lattice_lengths_A": [5.886, 5.886, 5.886], "face": "(110)", "cells_in_the_ending": 1, "outer_planes_before_relaxing": "InP, InP at 2.1 Å", "on_the_relaxed_bare_face": "each element's outermost atom lies at a depth of 0.0 Å for P and 0.7 Å for In", "note": "The lattice lengths are the unstrained crystal's, and the bare levels the strained film's.", "hse06_gap_eV": 1.38, "r2scan_rvv10_gap_without_spin_orbit_coupling_eV": 1.06, "spin_orbit_coupling_included": true, "bare_ionisation_energy_eV": 5.63, "bare_electron_affinity_eV": 4.24}, "fit": "5 cells of InP(110) on 3 of PbCl₂(100), with [1-11] along [011], in 122.9 Å² and 200 atoms; the film is strained by +3.2% and −2.8% in the plane and −0.7% along its normal", "values": {"valence_offset_eV": 2.17, "conduction_offset_eV": -0.59, "work_of_separation_J_per_m2": 0.59, "shortest_distance_across_A": 2.58, "interface_dipole_eV": -0.52, "alignment": "straddling (type I), with the lower conduction edge in InP and the higher valence edge in InP"}, "standard_errors": {}, "definitions": {"valence_offset_eV": "The film's valence edge less the substrate's.", "conduction_offset_eV": "The film's conduction edge less the substrate's.", "work_of_separation_J_per_m2": "The energy to part the interface into two relaxed slabs, with the film still strained.", "shortest_distance_across_A": "The shortest distance between an atom of the substrate and one of the film.", "interface_dipole_eV": "How far joining raises the film's levels against the substrate's, from where a common vacuum level puts them."}, "search": ["the learned potential PET-MAD, with D3's dispersion, relaxed 32 placings of 2 pairs of endings, and has a work of separation of 0.55 J/m² for this one", "PbCl₂ ends, before relaxing and in one cell of its face, in Cl, Cl at 1.2 Å, Pb₂ at 2.1 Å, Cl at 2.9 Å", "InP ends, before relaxing and in one cell of its face, in InP, InP at 2.1 Å"], "other_endings": ["in the same DFT with PbCl₂ ending in Cl, Pb at 0.9 Å, Cl at 2.5 Å, Cl at 2.9 Å (the cut goes through a plane of Pb₂, and leaves it partly filled, with Pb), which ranks 0.21 J/m² behind: valence offset +2.31 eV, conduction offset −0.45 eV, dipole +0.12 eV and work of separation 0.38 J/m², with a bare ionisation energy of 7.82 eV for PbCl₂ and In–Cl nearest across (its joined cell's furthest atom, of Cl, moved 1.92 Å; less sure, for a rearranged joined cell and the start of a reaction or of mixing)"], "bonding": "shortest distance across 2.58 Å (In–Cl, the film's atom first); contacts within 1.17 times their covalent radii and 0.7 Å of both atoms' shortest: In–Cl 4.1 per nm² at 2.58–2.72 Å, P–Pb 1.6 per nm² at 2.81–2.91 Å", "structure": {"cell_A": [[4.524, 9.055, 0.0], [-9.048, 9.055, 0.0], [0.0, 0.0, 56.0]], "symbols": "Cl Cl Pb Pb Cl Cl Cl Cl Pb Pb Cl Cl Cl Cl Pb Pb Cl Cl Cl Cl Pb Pb Cl Cl Cl Cl Pb Pb Cl Cl Cl Cl Pb Pb Cl Cl Cl Cl Pb Pb Cl Cl Cl Cl Pb Pb Cl Cl Cl Cl Pb Pb Cl Cl Cl Cl Pb Pb Cl Cl Cl Cl Pb Pb Cl Cl Cl Cl Pb Pb Cl Cl Cl Cl Pb Pb Cl Cl Cl Cl Pb Pb Cl Cl Cl Cl Pb Pb Cl Cl In P In P In P In P In P In P In P In P In P In P In P In P In P In P In P In P In P In P In P In P In P In P In P In P In P In P In P In P In P In P In P In P In P In P In P In P In P In P In P In P In P In P In P In P In P In P In P In P In P In P In P In P In P In P In P", "substrate_atoms": 90, "positions_from_the_learned_potential_A": [[-5.65, 5.97, 7.36], [-7.91, 8.73, 8.21], [-3.37, 14.96, 9.03], [-1.14, 10.03, 9.48], [-1.13, 12.86, 10.0], [-5.65, 7.61, 10.96], [-3.39, 10.52, 11.38], [-3.39, 14.27, 12.26], [-7.92, 8.18, 12.97], [-1.13, 12.71, 13.15], [-1.13, 9.73, 13.88], [-5.66, 6.0, 14.79], [-3.39, 12.11, 15.12], [-7.92, 8.38, 16.03], [-3.39, 14.46, 16.75], [-1.13, 9.93, 16.94], [-1.13, 12.9, 17.66], [-5.66, 7.59, 18.57], [-3.39, 10.52, 18.9], [-3.39, 14.26, 19.81], [-7.92, 8.18, 20.54], [-1.1, 12.69, 20.74], [-1.16, 9.71, 21.45], [-5.47, 6.01, 22.33], [-3.06, 12.12, 22.8], [-7.76, 8.19, 23.59], [-3.11, 14.39, 25.03], [-1.38, 10.2, 24.52], [-0.5, 12.81, 25.9], [-3.69, 11.15, 26.12], [-5.65, 15.03, 7.36], [1.14, 8.73, 8.21], [1.15, 5.9, 9.03], [-5.66, 10.03, 9.48], [-5.66, 12.86, 10.0], [3.39, 7.61, 10.96], [-7.91, 10.52, 11.38], [1.13, 5.22, 12.26], [1.13, 8.18, 12.97], [-5.66, 12.71, 13.15], [-5.66, 9.73, 13.88], [-5.66, 15.05, 14.79], [1.13, 3.06, 15.12], [1.13, 8.38, 16.03], [1.13, 5.4, 16.75], [-5.66, 9.93, 16.94], [-5.66, 12.9, 17.66], [3.39, 7.59, 18.57], [-7.92, 10.52, 18.9], [1.13, 5.21, 19.81], [1.13, 8.18, 20.54], [-5.66, 12.91, 20.67], [-5.64, 9.86, 21.38], [-5.82, 15.4, 22.07], [0.92, 3.08, 22.91], [0.97, 8.71, 23.8], [1.25, 5.83, 24.08], [-5.9, 10.32, 24.17], [-5.54, 13.31, 24.67], [-7.59, 9.71, 26.45], [-1.12, 5.97, 7.36], [-3.39, 8.73, 8.21], [-3.37, 5.9, 9.03], [3.39, 10.03, 9.48], [-1.13, 3.81, 10.0], [-1.13, 7.61, 10.96], [1.13, 10.52, 11.38], [-3.39, 5.22, 12.26], [-3.39, 8.18, 12.97], [-1.13, 3.65, 13.15], [3.39, 9.73, 13.88], [-1.13, 6.0, 14.79], [1.13, 12.11, 15.12], [-3.39, 8.38, 16.03], [-3.39, 5.4, 16.75], [3.39, 9.93, 16.94], [-1.13, 3.85, 17.66], [-1.13, 7.59, 18.57], [1.13, 10.52, 18.9], [-3.39, 5.21, 19.81], [-3.39, 8.18, 20.54], [-1.2, 3.54, 20.71], [3.39, 9.74, 21.45], [-1.2, 6.1, 22.33], [1.24, 12.18, 22.81], [-3.52, 8.5, 23.85], [-3.38, 5.61, 24.22], [3.46, 9.96, 25.05], [-1.03, 5.62, 25.97], [2.98, 7.42, 26.0], [0.48, 11.25, 47.96], [-3.47, 14.63, 48.64], [-2.87, 13.43, 46.45], [-0.38, 12.96, 46.35], [0.3, 11.61, 44.26], [-3.53, 14.75, 44.32], [-2.88, 13.44, 42.23], [-0.38, 12.97, 42.23], [0.29, 11.63, 40.17], [-3.55, 14.78, 40.17], [-2.88, 13.44, 38.1], [-0.38, 12.97, 38.1], [0.29, 11.63, 36.04], [-3.55, 14.78, 36.04], [-2.88, 13.44, 33.97], [-0.38, 12.97, 33.97], [0.31, 11.59, 31.94], [-3.54, 14.74, 31.88], [-2.83, 13.35, 29.82], [-0.34, 12.97, 29.9], [0.31, 11.41, 28.05], [-3.49, 14.76, 27.79], [-6.76, 7.63, 47.96], [-1.66, 1.96, 48.64], [3.46, 9.81, 46.45], [-7.61, 9.34, 46.35], [-6.94, 7.99, 44.26], [-1.72, 2.07, 44.32], [3.45, 9.82, 42.23], [-7.62, 9.34, 42.23], [-6.95, 8.0, 40.17], [-1.74, 2.1, 40.17], [3.45, 9.82, 38.1], [-7.62, 9.34, 38.1], [-6.95, 8.0, 36.04], [-1.74, 2.1, 36.04], [3.45, 9.82, 33.97], [-7.62, 9.34, 33.97], [-6.93, 7.97, 31.96], [-1.72, 2.09, 31.87], [3.47, 9.82, 29.76], [-7.62, 9.38, 29.97], [-6.77, 7.87, 28.17], [-1.75, 2.05, 27.62], [-0.43, 4.01, 47.96], [-4.38, 7.39, 48.64], [-3.78, 6.19, 46.45], [-1.28, 5.72, 46.35], [-0.61, 4.37, 44.26], [-4.43, 7.51, 44.32], [-3.78, 6.19, 42.23], [-1.29, 5.72, 42.23], [-0.62, 4.38, 40.17], [-4.45, 7.53, 40.17], [-3.78, 6.19, 38.1], [-1.29, 5.72, 38.1], [-0.62, 4.38, 36.04], [-4.45, 7.53, 36.04], [-3.78, 6.19, 33.97], [-1.29, 5.72, 33.97], [-0.62, 4.39, 31.91], [-4.44, 7.5, 31.87], [-3.81, 6.23, 29.71], [-1.32, 5.73, 29.86], [-0.46, 4.19, 28.07], [-4.41, 7.4, 27.52], [-3.14, 9.44, 47.96], [-7.09, 12.82, 48.64], [-6.49, 11.62, 46.45], [-4.0, 11.15, 46.35], [-3.32, 9.8, 44.26], [1.9, 3.88, 44.32], [-6.5, 11.63, 42.23], [-4.0, 11.16, 42.23], [-3.33, 9.82, 40.17], [1.88, 3.91, 40.17], [-6.5, 11.63, 38.1], [-4.0, 11.16, 38.1], [-3.33, 9.82, 36.04], [1.88, 3.91, 36.04], [-6.5, 11.63, 33.97], [-4.0, 11.16, 33.97], [-3.32, 9.79, 31.94], [1.88, 3.91, 31.91], [-6.51, 11.66, 29.8], [-4.02, 11.12, 29.89], [-3.24, 9.55, 28.08], [-7.09, 12.86, 27.65], [-5.86, 14.87, 47.96], [-0.76, 9.2, 48.64], [-0.16, 8.0, 46.45], [2.34, 7.53, 46.35], [3.01, 6.18, 44.26], [-0.82, 9.32, 44.32], [-0.17, 8.0, 42.23], [2.33, 7.53, 42.23], [3.0, 6.19, 40.17], [-0.83, 9.34, 40.17], [-0.17, 8.0, 38.1], [2.33, 7.53, 38.1], [3.0, 6.19, 36.04], [-0.83, 9.34, 36.04], [-0.17, 8.0, 33.97], [2.33, 7.53, 33.97], [3.01, 6.18, 31.94], [-0.82, 9.31, 31.86], [-0.17, 8.0, 29.7], [2.32, 7.57, 29.91], [-5.96, 14.99, 28.18], [-0.8, 9.24, 27.52]], "relaxed_positions_A": [[-5.65, 5.97, 7.36], [-7.91, 8.73, 8.21], [-3.37, 14.96, 9.03], [-1.14, 10.03, 9.48], [-1.13, 12.86, 10.0], [-5.65, 7.61, 10.96], [-3.39, 10.52, 11.38], [-3.39, 14.27, 12.26], [-7.92, 8.18, 12.97], [-1.13, 12.71, 13.15], [-1.13, 9.73, 13.88], [-5.66, 6.0, 14.79], [-3.39, 12.11, 15.12], [-7.92, 8.38, 16.03], [-3.39, 14.46, 16.75], [-1.13, 9.93, 16.94], [-1.13, 12.9, 17.66], [-5.66, 7.59, 18.57], [-3.39, 10.52, 18.9], [-3.39, 14.26, 19.81], [-7.92, 8.18, 20.54], [-1.09, 12.68, 20.78], [-1.16, 9.71, 21.45], [-5.47, 6.02, 22.32], [-3.05, 12.14, 22.8], [-7.78, 8.18, 23.59], [-3.11, 14.4, 24.99], [-1.36, 10.2, 24.56], [-0.54, 12.83, 25.88], [-3.69, 11.15, 26.09], [-5.65, 15.03, 7.36], [1.14, 8.73, 8.21], [1.15, 5.9, 9.03], [-5.66, 10.03, 9.48], [-5.66, 12.86, 10.0], [3.39, 7.61, 10.96], [-7.91, 10.52, 11.38], [1.13, 5.22, 12.26], [1.13, 8.18, 12.97], [-5.66, 12.71, 13.15], [-5.66, 9.73, 13.88], [-5.66, 15.05, 14.79], [1.13, 3.06, 15.12], [1.13, 8.38, 16.03], [1.13, 5.4, 16.75], [-5.66, 9.93, 16.94], [-5.66, 12.9, 17.66], [3.39, 7.59, 18.57], [-7.92, 10.52, 18.9], [1.13, 5.21, 19.81], [1.13, 8.18, 20.54], [-5.66, 12.94, 20.74], [-5.64, 9.86, 21.38], [-5.82, 15.42, 22.07], [0.9, 3.08, 22.91], [0.99, 8.72, 23.78], [1.24, 5.84, 24.11], [-5.9, 10.31, 24.2], [-5.55, 13.28, 24.61], [-7.62, 9.73, 26.43], [-1.12, 5.97, 7.36], [-3.39, 8.73, 8.21], [-3.37, 5.9, 9.03], [3.39, 10.03, 9.48], [-1.13, 3.81, 10.0], [-1.13, 7.61, 10.96], [1.13, 10.52, 11.38], [-3.39, 5.22, 12.26], [-3.39, 8.18, 12.97], [-1.13, 3.65, 13.15], [3.39, 9.73, 13.88], [-1.13, 6.0, 14.79], [1.13, 12.11, 15.12], [-3.39, 8.38, 16.03], [-3.39, 5.4, 16.75], [3.39, 9.93, 16.94], [-1.13, 3.85, 17.66], [-1.13, 7.59, 18.57], [1.13, 10.52, 18.9], [-3.39, 5.21, 19.81], [-3.39, 8.18, 20.54], [-1.19, 3.56, 20.76], [3.39, 9.74, 21.45], [-1.2, 6.11, 22.32], [1.24, 12.19, 22.81], [-3.52, 8.5, 23.83], [-3.4, 5.64, 24.25], [3.47, 9.94, 24.99], [-1.04, 5.65, 25.96], [3.01, 7.4, 25.96], [0.48, 11.25, 47.95], [-3.48, 14.63, 48.63], [-2.87, 13.43, 46.44], [-0.38, 12.96, 46.33], [0.3, 11.61, 44.25], [-3.53, 14.75, 44.31], [-2.88, 13.44, 42.22], [-0.38, 12.97, 42.22], [0.28, 11.63, 40.16], [-3.55, 14.78, 40.16], [-2.88, 13.44, 38.09], [-0.38, 12.97, 38.09], [0.28, 11.63, 36.02], [-3.55, 14.78, 36.02], [-2.88, 13.44, 33.96], [-0.38, 12.97, 33.96], [0.31, 11.59, 31.93], [-3.54, 14.74, 31.86], [-2.84, 13.35, 29.79], [-0.34, 12.97, 29.87], [0.31, 11.41, 28.03], [-3.49, 14.73, 27.75], [-6.76, 7.63, 47.95], [-1.67, 1.96, 48.63], [3.46, 9.81, 46.44], [-7.62, 9.34, 46.33], [-6.94, 7.99, 44.25], [-1.72, 2.07, 44.31], [3.45, 9.82, 42.22], [-7.62, 9.34, 42.22], [-6.95, 8.0, 40.16], [-1.74, 2.1, 40.16], [3.45, 9.82, 38.09], [-7.62, 9.34, 38.09], [-6.95, 8.0, 36.02], [-1.74, 2.1, 36.02], [3.45, 9.82, 33.96], [-7.62, 9.34, 33.96], [-6.94, 7.97, 31.95], [-1.72, 2.09, 31.85], [3.46, 9.82, 29.72], [-7.62, 9.37, 29.94], [-6.78, 7.85, 28.14], [-1.75, 2.03, 27.57], [-0.43, 4.01, 47.95], [-4.38, 7.39, 48.63], [-3.78, 6.19, 46.44], [-1.28, 5.72, 46.33], [-0.61, 4.37, 44.25], [-4.44, 7.51, 44.31], [-3.79, 6.19, 42.22], [-1.29, 5.72, 42.22], [-0.62, 4.38, 40.16], [-4.45, 7.53, 40.16], [-3.79, 6.19, 38.09], [-1.29, 5.72, 38.09], [-0.62, 4.38, 36.02], [-4.45, 7.53, 36.02], [-3.79, 6.19, 33.96], [-1.29, 5.72, 33.96], [-0.62, 4.39, 31.91], [-4.44, 7.5, 31.85], [-3.81, 6.22, 29.68], [-1.32, 5.73, 29.84], [-0.46, 4.17, 28.05], [-4.41, 7.38, 27.47], [-3.14, 9.44, 47.95], [-7.09, 12.82, 48.63], [-6.49, 11.62, 46.44], [-4.0, 11.15, 46.33], [-3.32, 9.8, 44.25], [1.9, 3.88, 44.31], [-6.5, 11.63, 42.22], [-4.0, 11.16, 42.22], [-3.33, 9.82, 40.16], [1.88, 3.91, 40.16], [-6.5, 11.63, 38.09], [-4.0, 11.16, 38.09], [-3.33, 9.82, 36.02], [1.88, 3.91, 36.02], [-6.5, 11.63, 33.96], [-4.0, 11.16, 33.96], [-3.33, 9.78, 31.93], [1.88, 3.91, 31.88], [-6.51, 11.66, 29.76], [-4.02, 11.11, 29.87], [-3.24, 9.54, 28.05], [-7.09, 12.85, 27.6], [-5.86, 14.87, 47.95], [-0.76, 9.2, 48.63], [-0.16, 8.0, 46.44], [2.34, 7.53, 46.33], [3.01, 6.18, 44.25], [-0.82, 9.32, 44.31], [-0.17, 8.0, 42.22], [2.33, 7.53, 42.22], [3.0, 6.19, 40.16], [-0.84, 9.34, 40.16], [-0.17, 8.0, 38.09], [2.33, 7.53, 38.09], [3.0, 6.19, 36.02], [-0.84, 9.34, 36.02], [-0.17, 8.0, 33.96], [2.33, 7.53, 33.96], [3.01, 6.18, 31.93], [-0.82, 9.31, 31.83], [-0.17, 7.99, 29.68], [2.32, 7.57, 29.89], [-5.96, 14.99, 28.16], [-0.8, 9.22, 27.48]], "largest_force_eV_per_A": 0.077}, "notes_on_the_results": {"warnings": ["The joined cell has rearranged, moving an atom of Cl in PbCl₂ by 3.7 Å, and another search could end elsewhere.", "Alone, the slab of PbCl₂ has rearranged, moving an atom of Cl by 3.5 Å, much as in the joined cell. Its bare levels are that slab's, and the work is measured against it.", "The comparison with measurements had no search of the whole zone, and took every spin–orbit shift from r²SCAN, so it doesn't test how the edges of PbCl₂ are found here."]}, "run_times": ["structure search with the learned potential PET-MAD and D3 (200 atoms): 415 s on 16 vCPUs (AMD EPYC).", "r²SCAN+rVV10 potentials and edges of a bulk crystal in our DFT code, 2 runs (2 to 12 atoms): 6 to 13 s each on 16 vCPUs (AMD EPYC, Intel Xeon).", "HSE06 band edges of a bulk crystal in our DFT code, 2 runs (2 to 12 atoms): 9 to 19 s each on 16 vCPUs (AMD EPYC, Intel Xeon).", "r²SCAN+rVV10 relaxation of a slab in our DFT code, 5 runs (90 to 200 atoms): 74 to 588 s each on 16 vCPUs (AMD EPYC).", "r²SCAN+rVV10 single point of a slab in our DFT code, 5 runs (90 to 200 atoms): 43 to 230 s each on 16 vCPUs (AMD EPYC).", "HSE06 band edges of PbCl₂, at listed points and over the zone, in our DFT code (12 atoms): 16 s on 16 vCPUs (AMD EPYC).", "HSE06 band edges of PbCl₂ over the zone, without and with spin–orbit coupling, each started from r²SCAN, in our DFT code (12 atoms): 79 s on 16 vCPUs (Intel Xeon).", "HSE06 band edges of InP, at listed points and over the zone, in our DFT code (2 atoms): 7 s on 16 vCPUs (AMD EPYC)."]}